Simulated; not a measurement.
{"subject": "Diffusion of F along the Σ13 (510)[001] symmetric tilt boundary of W (bcc)", "series": ["Solutes and the host's own atoms diffusing along the Σ13 (510)[001] symmetric tilt boundary of W (bcc), in which the moving element changes", "Diffusion of F along grain boundaries of W (bcc), in which the boundary changes", "Diffusion of F along the Σ13 (510)[001] symmetric tilt boundary of metals, in which the host changes"], "method": "Plane-wave PAW r²SCAN, at a cutoff of 570 eV, with no spin–orbit coupling, zero-point energy, tunnelling or entropy. The periodic cell has 126 sites and one defect, 9.4 Å from its images. Its size is fixed, as are the atoms at its second boundary, 13.3 Å away. The perfect crystal's cell has 128 sites, and meshes that are about as dense. A learned potential proposed the defect's forms and the hops between them, some of several atoms at once, within about 4.5 Å of the boundary. An optimiser of ours then relaxed on r²SCAN's forces the forms that might be lowest, and the forms and saddles of the lowest routes, aiming at 0.03 eV/Å, on 6 k-points and with a Gaussian smearing of 0.25 eV. Those runs had no spin. Hops in which atoms pass from site to site in a ring round the cell were left out. Each relaxed hop was traced from end to end, in steps that move no atom by more than about 1 Å, so a short one may have no points but its ends and its top. No frequencies were calculated. Each energy is a single point on 30 k-points, with a search for lower electronic states, extrapolated from a smearing of 0.15 eV. There the program solves a few k-points and interpolates to the rest, and the search's trials take a coarser mesh. The other methods are such single points on r²SCAN's deciding structures, on 30 k-points, scaled to their own volume of W: PBEsol (510 eV, lengths × 0.9952) and RPBE (510 eV, lengths × 1.0091). Lengths, charges and moments are r²SCAN's. A route is a chain of hops that carries F on without end, at least partly along the named direction, and its migration barrier is its highest point over that defect's lowest form. A guest and its vacancy or extra atom travel together, within about half the cell's width, so routes on which they part are left out. Each activation energy counts from the lowest state in its own cell, so where the boundary binds the mover it can have a higher one than the crystal and still carry more. An activation energy adds the cost of forming that defect from the lowest state of F in the same cell, with the host's atoms taken from or given to the perfect crystal.", "known_errors": "In random cases without a gap, a second search, twice as hard and on another potential, changed the easiest direction's value by 0.03 eV on average (2% of the mean value), and by over 0.1 eV in 4 of 32, and the other direction's by 0.02 eV on average (1% of the mean value), and by over 0.1 eV in 3 of 32. In tests, mostly of metals' grain boundaries, a new search in a cell of about twice the area changed the easiest direction's value by 0.15 eV on average (8% of the mean value), and by over 0.1 eV in 7 of 12, and the other direction's by 0.13 eV on average (6% of the mean value), and by over 0.1 eV in 3 of 11. One ordered boundary or interface at 0 K isn't a real one, which is more disordered and has many routes.", "lab_check": "This sort missed its lab check, of activation energies in metals. Differences between guests in one metal were off by 0.41 eV, or 148% of their measured size. Differences between metals' self-diffusion were off by 0.50 eV, or 54% of their measured size. Most guests' measurements are of the triple product, which includes segregation, and were compared with the route's top over the guest in the perfect crystal. The median of three of our higher-energy boundaries stood for a polycrystal. Each was taken in its easiest direction, though a real polycrystal needs the harder ones too.", "clean_boundary": {"method": "r²SCAN", "crystal": "bcc", "sigma": 13, "disorientation_deg": 22.62, "energy_J_m2": 2.472, "excess_volume_A": 0.27, "work_of_separation_J_m2": 5.96, "roomiest_hole_radius_A": 2.35, "roomiest_hole_radius_in_the_bulk_A": 1.77, "repeat_in_coincidence_cells": 1, "found_by": "A search of 2,259 trials on interatomic potentials, ranked by the learned PET-MAD, varied the grains' slide, the boundary's number of atoms and its repeat, at the crystal's composition. r²SCAN relaxed the lowest candidates, and this is the lowest of those that ended soundly, or the simplest that ties with it."}, "in_the_perfect_crystal": [{"defect": "F on a site", "searched": {"PET-MAD": {"starts": 5, "forms": 2}, "r²SCAN": {"forms": 1}}, "forms": [{"form": "A", "F": {"neighbours_A": {"W": [2.19, 2.33, 2.34, 2.34, 2.35]}, "next_atom_beyond_those_A": 3.35, "Voronoi_volume_A3": 14.9, "from_the_nearest_W_site_A": 1.06, "Bader_charge_e": -0.79}, "over_the_lowest_form_eV": {"r²SCAN": 0.0}}], "lowest_form_over_the_lowest_state_of_F_here_eV": {"r²SCAN": 0.0, "PBEsol": 0.0, "RPBE": 0.0}}, {"defect": "F in place of W, with one W vacancy", "not_calculated": "The learned potential put this defect's forms, and any routes that it found, over 1 eV above another's."}, {"defect": "F as an interstitial", "searched": {"PET-MAD": {"starts": 22, "forms": 2, "paths": 70}, "r²SCAN": {"forms": 1, "paths": 5, "further_tops_looked_at": 5}}, "forms": [{"form": "A", "F": {"neighbours_A": {"W": [2.01, 2.01, 2.02, 2.02]}, "next_atom_beyond_those_A": 2.9, "Voronoi_volume_A3": 10.8, "Bader_charge_e": -0.84}, "over_the_lowest_form_eV": {"r²SCAN": 0.0}}], "lowest_form_over_the_lowest_state_of_F_here_eV": {"r²SCAN": 0.59, "PBEsol": 0.68, "RPBE": 0.81}, "main_hops": [{"hop": 1, "between_forms": ["A", "A"], "atoms_that_move_A": [["F", 1.12]], "F_at_the_top": {"neighbours_A": {"W": [1.97, 1.97, 2.04, 2.37, 2.37]}, "next_atom_beyond_those_A": 2.8, "Voronoi_volume_A3": 10.9, "Bader_charge_e": -0.85}, "top_over_its_two_ends_eV": {"r²SCAN": [0.37, 0.37]}, "top_over_the_lowest_form_eV": {"r²SCAN": 0.37}}], "lowest_route_in_any_direction": {"hops_in_a_repeat": 4, "repeat_A": 3.17, "highest_hop": 1, "migration_barrier_eV": {"r²SCAN": 0.37, "PBEsol": 0.36, "RPBE": 0.33}}}], "at_the_boundary": [{"defect": "F on a site", "searched": {"PET-MAD": {"starts": 24, "forms": 8}, "r²SCAN": {"forms": 1}}, "forms": [{"form": "A", "F": {"height_A": 0.78, "neighbours_A": {"W": [2.2, 2.26, 2.26, 2.27]}, "next_atom_beyond_those_A": 3.46, "Voronoi_volume_A3": 16.7, "from_the_nearest_W_site_A": 1.34, "Bader_charge_e": -0.81}, "over_the_lowest_form_eV": {"r²SCAN": 0.0}}], "lowest_form_over_the_lowest_state_of_F_here_eV": {"r²SCAN": 0.15, "PBEsol": 0.22, "RPBE": 0.17}}, {"defect": "F in place of W, with one W vacancy", "not_calculated": "The learned potential put this defect's forms, and any routes that it found, over 1 eV above another's."}, {"defect": "F as an interstitial", "searched": {"PET-MAD": {"starts": 101, "forms": 27, "paths": 118}, "r²SCAN": {"forms": 8, "paths": 7, "further_tops_looked_at": 11}}, "forms": [{"form": "A", "F": {"height_A": 0.7, "neighbours_A": {"W": [2.11, 2.23, 2.23, 2.26]}, "next_atom_beyond_those_A": 3.12, "Voronoi_volume_A3": 14.9, "Bader_charge_e": -0.83}, "over_the_lowest_form_eV": {"r²SCAN": 0.0}}, {"form": "B", "F": {"height_A": 0.01, "neighbours_A": {"W": [2.03, 2.04, 2.04]}, "next_atom_beyond_those_A": 2.88, "Voronoi_volume_A3": 14.3, "Bader_charge_e": -0.81}, "over_the_lowest_form_eV": {"r²SCAN": 0.52}}, {"form": "C", "F": {"height_A": 0.69, "neighbours_A": {"W": [2.1, 2.1, 2.13, 2.14]}, "next_atom_beyond_those_A": 2.92, "Voronoi_volume_A3": 12.7, "Bader_charge_e": -0.83}, "over_the_lowest_form_eV": {"r²SCAN": 1.64}}, {"form": "D", "F": {"height_A": 1.15, "neighbours_A": {"W": [2.15, 2.21, 2.26, 2.39, 2.4, 2.76]}, "next_atom_beyond_those_A": 3.26, "Voronoi_volume_A3": 13.9, "Bader_charge_e": -0.81}, "host_atoms_well_off_their_sites": 1, "over_the_lowest_form_eV": {"r²SCAN": 1.89}}, {"form": "E", "F": {"height_A": 1.84, "neighbours_A": {"W": [2.14, 2.14, 2.17, 2.2, 2.5, 2.51]}, "next_atom_beyond_those_A": 3.11, "Voronoi_volume_A3": 11.8, "Bader_charge_e": -0.84}, "over_the_lowest_form_eV": {"r²SCAN": 2.82}}, {"form": "F", "F": {"height_A": 1.9, "neighbours_A": {"W": [2.16, 2.16, 2.17, 2.19, 2.3]}, "next_atom_beyond_those_A": 3.23, "Voronoi_volume_A3": 12.7, "Bader_charge_e": -0.84}, "over_the_lowest_form_eV": {"r²SCAN": 3.16}}], "lowest_form_over_the_lowest_state_of_F_here_eV": {"r²SCAN": 0.0, "PBEsol": 0.0, "RPBE": 0.0}, "main_hops": [{"hop": 1, "between_forms": ["A", "B"], "atoms_that_move_A": [["F", 2.35]], "F_at_the_top": {"height_A": 0.22, "neighbours_A": {"W": [2.1, 2.22, 2.25]}, "next_atom_beyond_those_A": 2.49, "Voronoi_volume_A3": 13.4, "Bader_charge_e": -0.83}, "top_over_its_two_ends_eV": {"r²SCAN": [0.72, 0.2]}, "top_over_the_lowest_form_eV": {"r²SCAN": 0.72}}, {"hop": 2, "between_forms": ["D", "B"], "atoms_that_move_A": [["F", 1.95], ["W", 1.64]], "F_at_the_top": {"height_A": 0.61, "neighbours_A": {"W": [2.03, 2.14, 2.2]}, "next_atom_beyond_those_A": 2.65, "Voronoi_volume_A3": 13.4, "Bader_charge_e": -0.82}, "top_over_its_two_ends_eV": {"r²SCAN": [0.48, 1.85]}, "top_over_the_lowest_form_eV": {"r²SCAN": 2.37}}, {"hop": 3, "between_forms": ["E", "D"], "atoms_that_move_A": [["F", 2.26], ["W", 1.3]], "F_at_the_top": {"height_A": 1.65, "neighbours_A": {"W": [2.14, 2.15, 2.33, 2.36, 2.52, 2.55]}, "next_atom_beyond_those_A": 3.16, "Voronoi_volume_A3": 12.9, "Bader_charge_e": -0.84}, "top_over_its_two_ends_eV": {"r²SCAN": [0.44, 1.37]}, "top_over_the_lowest_form_eV": {"r²SCAN": 3.26}}, {"hop": 4, "between_forms": ["F", "C"], "atoms_that_move_A": [["F", 1.47]], "F_at_the_top": {"height_A": 1.46, "neighbours_A": {"W": [2.04, 2.07, 2.13]}, "next_atom_beyond_those_A": 2.43, "Voronoi_volume_A3": 13.1, "Bader_charge_e": -0.83}, "top_over_its_two_ends_eV": {"r²SCAN": [0.16, 1.68]}, "top_over_the_lowest_form_eV": {"r²SCAN": 3.32}}, {"hop": 5, "between_forms": ["F", "E"], "atoms_that_move_A": [["F", 1.95]], "F_at_the_top": {"height_A": 1.75, "neighbours_A": {"W": [2.02, 2.08, 2.09]}, "next_atom_beyond_those_A": 2.74, "Voronoi_volume_A3": 12.8, "Bader_charge_e": -0.82}, "top_over_its_two_ends_eV": {"r²SCAN": [0.55, 0.89]}, "top_over_the_lowest_form_eV": {"r²SCAN": 3.71}}], "lowest_route_along_[001]": {"hops_in_a_repeat": 2, "repeat_A": {"[001]": 3.17, "[1-50]": 0.0}, "highest_hop": 1, "migration_barrier_eV": {"r²SCAN": 0.72, "PBEsol": 0.63, "RPBE": 0.68}}, "lowest_route_along_[1-50]": {"hops_in_a_repeat": 6, "repeat_A": {"[001]": 4.75, "[1-50]": 8.08}, "highest_hop": 5, "migration_barrier_eV": {"r²SCAN": 3.71, "PBEsol": 3.43, "RPBE": 3.4}}}], "result": {"in the perfect crystal": {"carried_in_r²SCAN_by": "F as an interstitial", "activation_energy_eV": {"r²SCAN": 0.96, "PBEsol": 1.04, "RPBE": 1.14}}, "along [001]": {"carried_in_r²SCAN_by": "F as an interstitial", "activation_energy_eV": {"r²SCAN": 0.72, "PBEsol": 0.63, "RPBE": 0.68}}, "along [1-50]": {"carried_in_r²SCAN_by": "F as an interstitial", "activation_energy_eV": {"r²SCAN": 3.71, "PBEsol": 3.43, "RPBE": 3.4}}, "segregation_energy_eV_negative_if_bound": {"r²SCAN": -3.71, "PBEsol": -3.45, "RPBE": -3.36}, "easiest_top_over_the_lowest_state_in_the_perfect_crystal_eV": {"r²SCAN": -2.99, "PBEsol": -2.83, "RPBE": -2.68}, "easiest_direction_less_the_perfect_crystal_eV": {"r²SCAN": -0.24, "PBEsol": -0.41, "RPBE": -0.46}, "agreement": "The methods agree on the sign. In r²SCAN, PBEsol and RPBE the activation energy is lower along the boundary. They span 0.22 eV, or 48% of the largest.", "with_the_segregation_energy_counted": {"about": "That difference plus the segregation energy is the change in the activation energy of the flux of F, while it's dilute and in equilibrium with the perfect crystal. A strongly bound one soon fills its sites, and then gains less.", "easiest_direction_less_the_perfect_crystal_eV": {"r²SCAN": -3.94, "PBEsol": -3.87, "RPBE": -3.82}, "agreement": "The methods agree on the sign. In r²SCAN, PBEsol and RPBE that flux has a lower activation energy along the boundary. They span 0.12 eV, or 3% of the largest."}, "log10_rates": {"about": "The common logarithm of (kT/h) exp(−E/kT), per second, with that activation energy as E. The prefactor is assumed, and entropies and correlation are left out, so it may be off by a few powers of ten.", "at_100_C": {"easiest direction": {"r²SCAN": 3.2, "PBEsol": 4.4, "RPBE": 3.7, "spread": 1.2}, "perfect crystal": {"r²SCAN": -0.1, "PBEsol": -1.2, "RPBE": -2.5, "spread": 2.4}}, "at_400_C": {"easiest direction": {"r²SCAN": 7.8, "PBEsol": 8.4, "RPBE": 8.1, "spread": 0.6}, "perfect crystal": {"r²SCAN": 6.0, "PBEsol": 5.4, "RPBE": 4.6, "spread": 1.4}}}}, "structures": {"of": "F as an interstitial, at the boundary, relaxed in r²SCAN", "cell_A": [[4.7535, 8.0794, 0.0], [-4.7535, 8.0794, 0.0], [0.0, 0.0, 26.6364]], "boundary_at_z_A": 13.32, "symbols": "W W W W W W W W W W W W W W W W W W W W W W W W W W W W W W W W W W W W W W W W W W W W W W W W W W W W W W W W W W W W W W W W W W W W W W W W W W W W W W W W W W W W W W W W W W W W W W W W W W W W W W W W W W W W W W W W W W W W W W W W W W W W W W F", "lowest_form_A": [[2.38, 2.79, 0.0], [-0.79, 6.0, 0.0], [0.79, 7.83, 1.28], [0.79, 4.61, 1.63], [0.79, 4.61, 25.01], [0.79, 7.83, 25.35], [0.79, 10.87, 0.0], [-2.38, 14.08, 0.0], [-0.79, 15.91, 1.28], [-0.79, 12.69, 1.63], [-0.79, 12.69, 25.01], [-0.79, 15.91, 25.35], [3.96, 10.87, 0.0], [0.79, 14.08, 0.0], [2.38, 15.91, 1.28], [2.38, 12.69, 1.63], [2.38, 12.69, 25.01], [2.38, 15.91, 25.35], [0.79, 1.62, 2.23], [-0.79, 6.51, 2.99], [2.38, 3.42, 3.49], [2.38, 0.34, 4.19], [0.79, 5.27, 4.77], [0.79, 2.18, 5.37], [-0.79, 7.15, 6.01], [-0.79, 4.04, 6.62], [2.38, 0.94, 7.24], [0.79, 5.9, 7.86], [0.79, 2.8, 8.48], [-0.79, 7.76, 9.05], [-0.79, 4.66, 9.74], [2.38, 1.57, 10.29], [0.77, 6.48, 10.96], [0.77, 3.47, 11.63], [0.78, 0.26, 12.02], [-0.79, 5.45, 13.27], [2.39, 2.12, 13.32], [0.82, 0.24, 14.61], [0.79, 3.48, 14.98], [0.8, 6.45, 15.64], [2.38, 1.56, 16.34], [-0.79, 4.65, 16.87], [-0.79, 7.75, 17.56], [0.79, 2.8, 18.15], [0.79, 5.89, 18.77], [2.38, 0.93, 19.39], [-0.79, 4.03, 20.01], [-0.79, 7.14, 20.62], [0.79, 2.18, 21.27], [0.79, 5.27, 21.87], [2.38, 0.33, 22.45], [2.38, 3.42, 23.15], [-0.79, 6.5, 23.65], [0.79, 1.62, 24.41], [-0.79, 9.7, 2.23], [-2.38, 14.59, 2.99], [0.79, 11.5, 3.49], [0.79, 8.41, 4.19], [-0.79, 13.35, 4.77], [-0.79, 10.26, 5.37], [-2.38, 15.23, 6.01], [-2.38, 12.12, 6.62], [0.79, 9.02, 7.24], [-0.79, 13.98, 7.87], [-0.79, 10.89, 8.48], [-2.37, 15.84, 9.06], [-2.38, 12.74, 9.75], [0.79, 9.65, 10.29], [-0.79, 14.56, 10.95], [-0.79, 11.54, 11.59], [-0.79, 8.35, 12.03], [-2.79, 13.48, 13.03], [0.79, 10.2, 13.32], [-0.79, 8.29, 14.6], [-0.79, 11.49, 15.07], [-0.79, 14.6, 15.8], [0.79, 9.64, 16.34], [-2.39, 12.72, 16.92], [-2.38, 15.83, 17.58], [-0.79, 10.87, 18.17], [-0.79, 13.97, 18.8], [0.79, 9.01, 19.39], [-2.38, 12.11, 20.02], [-2.38, 15.23, 20.62], [-0.79, 10.26, 21.27], [-0.79, 13.34, 21.87], [0.79, 8.41, 22.45], [0.79, 11.49, 23.15], [-2.38, 14.58, 23.65], [-0.79, 9.7, 24.41], [2.38, 9.7, 2.23], [0.79, 14.59, 2.99], [3.96, 11.5, 3.49], [3.96, 8.41, 4.19], [2.38, 13.35, 4.77], [2.38, 10.26, 5.37], [0.79, 15.23, 6.01], [0.79, 12.12, 6.62], [3.96, 9.02, 7.24], [2.38, 13.98, 7.86], [2.38, 10.88, 8.48], [0.79, 15.84, 9.06], [0.8, 12.74, 9.75], [3.96, 9.65, 10.28], [2.4, 14.56, 10.96], [2.4, 11.55, 11.63], [2.39, 8.34, 12.03], [1.21, 13.48, 13.03], [3.96, 10.18, 13.32], [2.35, 8.32, 14.61], [2.38, 11.55, 14.99], [2.37, 14.53, 15.64], [3.96, 9.66, 16.33], [0.81, 12.72, 16.92], [0.8, 15.83, 17.58], [2.38, 10.88, 18.15], [2.38, 13.97, 18.77], [3.96, 9.02, 19.4], [0.8, 12.11, 20.02], [0.8, 15.23, 20.62], [2.38, 10.26, 21.27], [2.38, 13.35, 21.87], [3.96, 8.41, 22.45], [3.96, 11.49, 23.15], [0.79, 14.58, 23.65], [2.38, 9.7, 24.41], [3.97, 5.41, 14.02]], "top_of_the_easiest_route_A": [[2.38, 2.79, 0.0], [-0.79, 6.0, 0.0], [0.79, 7.83, 1.28], [0.79, 4.61, 1.63], [0.79, 4.61, 25.01], [0.79, 7.83, 25.35], [0.79, 10.87, 0.0], [-2.38, 14.08, 0.0], [-0.79, 15.91, 1.28], [-0.79, 12.69, 1.63], [-0.79, 12.69, 25.01], [-0.79, 15.91, 25.35], [3.96, 10.87, 0.0], [0.79, 14.08, 0.0], [2.38, 15.91, 1.28], [2.38, 12.69, 1.63], [2.38, 12.69, 25.01], [2.38, 15.91, 25.35], [0.79, 1.62, 2.24], [-0.79, 6.51, 3.0], [2.38, 3.42, 3.5], [2.38, 0.33, 4.2], [0.79, 5.27, 4.78], [0.79, 2.18, 5.38], [-0.8, 7.15, 6.03], [-0.8, 4.04, 6.64], [2.38, 0.94, 7.26], [0.79, 5.89, 7.89], [0.79, 2.81, 8.5], [-0.8, 7.75, 9.09], [-0.79, 4.66, 9.78], [2.38, 1.58, 10.3], [0.79, 6.46, 11.02], [0.79, 3.49, 11.68], [0.8, 0.33, 11.98], [-0.81, 5.46, 13.33], [2.39, 2.07, 13.32], [0.82, 0.35, 14.63], [0.8, 3.48, 14.95], [0.8, 6.46, 15.6], [2.39, 1.58, 16.34], [-0.78, 4.65, 16.85], [-0.79, 7.75, 17.56], [0.79, 2.81, 18.14], [0.8, 5.89, 18.74], [2.38, 0.94, 19.38], [-0.79, 4.04, 20.0], [-0.79, 7.14, 20.61], [0.79, 2.18, 21.25], [0.8, 5.27, 21.85], [2.38, 0.33, 22.44], [2.38, 3.42, 23.14], [-0.79, 6.51, 23.64], [0.79, 1.62, 24.4], [-0.79, 9.7, 2.24], [-2.38, 14.58, 3.0], [0.79, 11.5, 3.5], [0.79, 8.41, 4.2], [-0.79, 13.35, 4.78], [-0.8, 10.26, 5.38], [-2.38, 15.22, 6.03], [-2.38, 12.12, 6.64], [0.79, 9.01, 7.26], [-0.8, 13.97, 7.89], [-0.79, 10.89, 8.5], [-2.38, 15.82, 9.09], [-2.38, 12.74, 9.78], [0.78, 9.64, 10.3], [-0.8, 14.53, 10.98], [-0.8, 11.55, 11.68], [-0.81, 8.29, 12.03], [-2.53, 13.3, 13.28], [0.78, 10.13, 13.31], [-0.79, 8.31, 14.61], [-0.79, 11.54, 14.96], [-0.79, 14.54, 15.66], [0.79, 9.65, 16.34], [-2.37, 12.74, 16.85], [-2.37, 15.82, 17.55], [-0.78, 10.89, 18.14], [-0.79, 13.97, 18.75], [0.8, 9.01, 19.38], [-2.37, 12.12, 19.99], [-2.37, 15.22, 20.6], [-0.79, 10.26, 21.25], [-0.79, 13.35, 21.86], [0.8, 8.41, 22.44], [0.8, 11.5, 23.14], [-2.37, 14.59, 23.64], [-0.79, 9.7, 24.4], [2.38, 9.7, 2.24], [0.79, 14.59, 3.0], [3.96, 11.5, 3.5], [3.96, 8.41, 4.2], [2.38, 13.35, 4.78], [2.37, 10.26, 5.38], [0.79, 15.22, 6.03], [0.79, 12.12, 6.64], [3.96, 9.02, 7.25], [2.37, 13.97, 7.89], [2.37, 10.88, 8.5], [0.78, 15.82, 9.07], [0.79, 12.73, 9.79], [3.96, 9.65, 10.29], [2.36, 14.54, 11.02], [2.39, 11.52, 11.66], [2.37, 8.34, 12.02], [1.04, 13.18, 13.33], [3.96, 10.18, 13.31], [2.33, 8.36, 14.62], [2.4, 11.53, 14.97], [2.39, 14.55, 15.63], [3.97, 9.65, 16.34], [0.8, 12.74, 16.84], [0.79, 15.83, 17.55], [2.38, 10.88, 18.13], [2.38, 13.97, 18.74], [3.97, 9.02, 19.38], [0.8, 12.12, 19.99], [0.8, 15.22, 20.61], [2.38, 10.26, 21.25], [2.38, 13.35, 21.86], [3.96, 8.41, 22.44], [3.96, 11.5, 23.14], [0.79, 14.59, 23.64], [2.38, 9.7, 24.4], [4.53, 6.76, 13.54]]}, "run_times": ["search for forms and paths on the learned potential PET-MAD, 21 runs (126 to 129 atoms): 2 to 936 s each on 8 vCPUs (AMD EPYC, Intel Xeon).", "search for forms and paths on the learned potential PET-MAD, 2 runs (125 to 127 atoms): 1,889 to 5,049 s each on 16 vCPUs (AMD EPYC).", "r²SCAN relaxations of forms, paths and saddles in the DFT code, 28 runs (126 to 129 atoms): 125 to 2,636 s each on 16 vCPUs (AMD EPYC, Intel Xeon).", "r²SCAN single point, with a search for lower electronic states, in the DFT code, 14 runs (126 to 129 atoms): 44 to 75 s each on one H100.", "PBEsol stresses of the perfect crystal, for its lattice, in the DFT code (1 atoms): 4 s on 16 vCPUs (AMD EPYC).", "PBEsol single point, with a search for lower electronic states, in the DFT code, 6 runs (126 to 129 atoms): 17 to 38 s each on one H100.", "RPBE stresses of the perfect crystal, for its lattice, in the DFT code (1 atoms): 5 s on 16 vCPUs (AMD EPYC).", "RPBE single point, with a search for lower electronic states, in the DFT code, 5 runs (126 to 127 atoms): 25 to 31 s each on one H100.", "r²SCAN single point, with a search for lower electronic states, in the DFT code, 2 runs (128 to 129 atoms): 40 to 42 s each on one H200.", "PBEsol single point, with a search for lower electronic states, in the DFT code, 2 runs (128 to 129 atoms): 18 to 19 s each on one H200.", "RPBE single point, with a search for lower electronic states, in the DFT code, 3 runs (128 to 129 atoms): 16 to 21 s each on one H200.", "r²SCAN relaxations of forms, paths and saddles in the DFT code, 5 runs (129 atoms): 147 to 1,610 s each on 8 vCPUs (AMD EPYC).", "r²SCAN relaxations of forms, paths and saddles in the DFT code, in which at least one calculation stopped for want of memory: 202 s on 8 vCPUs (AMD EPYC).", "r²SCAN single point, with a search for lower electronic states, in the DFT code (128 atoms): 372 s on 16 vCPUs (AMD EPYC).", "PBEsol single point, with a search for lower electronic states, in the DFT code (128 atoms): 125 s on 16 vCPUs (AMD EPYC).", "RPBE single point, with a search for lower electronic states, in the DFT code (128 atoms): 130 s on 16 vCPUs (AMD EPYC)."]}